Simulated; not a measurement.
{"material": "I-42d CdSnP₂(100) on Pnma Ba₅P₄(010)", "family": "junctions of semiconductors and insulators", "design": {"substrate": "Ba5P4", "film": "CdSnP2", "fit": 1}, "method": "Our DFT code. r²SCAN+rVV10 with PAW at 480 eV and a dipole correction, on two stoichiometric slabs that meet at one interface, in vacuum. A metal's slab is about 12 Å thick, and another's about 18 to 22 Å, or less in the densest crystals. The learned potential PET-MAD, with D3, thins the strained film, relaxes each slab's far face, and searches the placings of a few stored endings. It moves a magnetic metal, and some other magnets, only as a whole, and those thin as a usual metal does. For up to three pairs of endings, DFT then relaxes up to 6 Å on each side of the interface, with the rest of the film rigid, and the same atoms of each slab alone. The values are those of the pair with the highest work of separation less the cost of its two cuts, which is the potential's less what the bare slabs gain in DFT. Band edges are the unstrained bulk crystals' in HSE06, plus spin–orbit shifts from r²SCAN in VASP where an element is as heavy as Cu (in a magnet, only with Se, Br, Te or I). They are lined up by the atoms' potentials in each slab's middle, and followed to the interface along any field there. Where a metal's carriers enter r²SCAN's own bands, they are read just behind the relaxed atoms. The crystals were relaxed once beforehand in VASP's r²SCAN+rVV10, and PET-MAD ranked their faces.", "check_against_measurements": {"summary": "The valence offsets were compared with published measurements on 103 pairs, whatever face was measured, and the conduction offsets on 40, many of them derived from measured gaps. They were 0.91 and 0.93 eV off (root mean square). Half of the valence offsets were within 0.38 eV, but 19 missed by over 1 eV, and the worst by 3.9 eV. Sorted afterwards, those with a face that is said to be made neutral by a partly filled plane, or with a warning of a field, did no better than predicting no change, and those with a gap of over 6 eV were about 1.2 eV off. The work and the dipole are unchecked. About a fifth of the library was added after this comparison: most of its magnets, ordered alloys and semimetals, every crystal of over 24 atoms, and those with Pr, Nd or a noble gas.", "properties": {"valence offset": {"bar": "missed, with a mean error in a change of 0.92 eV, against a bar of 0.35 and 1.76 for predicting no change", "least_change_taken_as_resolved": "0.95 eV"}, "conduction offset": {"bar": "missed, with a mean error in a change of 0.70 eV, against a bar of 0.35 and 1.42 for predicting no change", "least_change_taken_as_resolved": "0.95 eV"}}}, "known_limit": "Our DFT code often warns that a k-mesh, which is shifted off Γ, lacks the crystal's symmetry. For 107 bulk crystals with that warning, the HSE06 gaps were within 0.1 eV of VASP's. Its effect on the slabs is untested.", "no_result": "The band edges of bulk Ba₅P₄ couldn't be calculated, so no DFT was run on the interface. The electrons did not reach self-consistency.", "run_times": ["r²SCAN+rVV10 potentials and edges of a bulk crystal in our DFT code, 2 runs (8 to 36 atoms): 12 to 35 s each on 16 vCPUs (AMD EPYC, Intel Xeon).", "HSE06 band edges of a bulk crystal in our DFT code (36 atoms): 22 s on 60 vCPUs (AMD EPYC).", "HSE06 band edges of a bulk crystal in our DFT code (8 atoms): 9 s on 16 vCPUs (AMD EPYC).", "structure search with the learned potential PET-MAD and D3 (236 atoms): 443 s on 16 vCPUs (AMD EPYC)."]}